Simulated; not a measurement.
{"property": "how strain changes a point defect's energies", "host": "bixbyite Sc2O3", "formula": "Sc2O3", "defect": "Mg on a site of Sc paired with a vacancy of Sc", "symbol": "Mg_Sc–v_Sc", "method": "Plane-wave PAW DFT, in a supercell of 160 sites with one k-point away from Γ, Gaussian smearing of 0.01 eV and no symmetry, at 0 K and without vibrations, dispersion or spin–orbit coupling. Each charge starts from its own lowest site, structure and spin, which a search of many sites, rebonded shapes and random moves had found in r²SCAN and HSE06, without strain and with an older build. HSE06 relaxed the atoms to 0.005 eV/Å without strain, and to 0.01 at each strain of the series. DD-r²SCAN and r²SCAN each moved the atoms again, without strain. Each method has its own lattice and elastic constants, and its cutoff's middle is 510 eV in HSE06, 570 eV in DD-r²SCAN and 570 eV in r²SCAN. DD-r²SCAN is a dielectric-dependent global hybrid on r²SCAN, whose 23.5% of exact exchange is the inverse of r²SCAN's optical permittivity. Each relaxed cell was searched for lower electronic states, with an open shell's net spin held. A strained one starts from the unstrained structure and magnetic order, so another form may come lower under strain. Dipoles come from the stress less the perfect supercell's, averaged over the defect's own symmetry. Charged formation energies have Kumagai and Oba's correction, with r²SCAN's static permittivity and its slope in the strain. Their dipoles take the band edge's own slope, in place of the program's estimated offset.", "known_error": "Against measurements, and as a share of their mean size, HSE06 missed the volumes of 12 dopants in Si, Ge, GaAs and diamond by 20% on average, the pressure shifts of 16 levels in Si, Ge, GaAs and InP by 19%, and the traceless dipoles of 6 defects in Si and diamond by 26%, with every clear sign right. Most of those levels' shifts are largely the band's own. No other host was checked, and so no oxide or nitride.", "definitions": "Strain and stress are positive in tension. The conventional cell's a lies along x and its b in the plane of x and y, and tensors are listed as xx, yy, zz, yz, xz and xy. The elastic dipole is minus the formation energy's slope in the strain, with the atoms' chemical potentials fixed. The relaxation volume is that energy's slope in the pressure, where 1 Å³ is 6.24 meV/GPa. It's the crystal's change of volume at a fixed number of sites. An atom's listed neighbours are only its nearest, and may leave out bonds that are over about a tenth longer. So these volumes and the series leave out the new site that a vacancy's atom may take elsewhere, which its formation volume and enthalpy would include. A charged defect's values depend on where its electrons go, and have the Fermi level tied to the valence band's top unless they name the conduction band. Where a strain splits either edge, dipoles and slopes take its mean, while the series takes the highest valence state and the lowest conduction one. Under biaxial strain the crystal is a film on the named plane with a free face, and under uniaxial stress a bar along the named direction with free sides, both by linear elasticity. Slopes are for the printed orientation under each equivalent plane or direction. The series takes at each sign the one that lowers the energy most, as if the defect could turn. Each charge is oriented and turned by itself, so the difference of two charges' printed slopes needn't be a level's. The values hold only for the printed form and its copies under the host's symmetry. Any form on an unlike site or along an unlike bond wasn't strained, though it can lie close in energy and have slopes of the other sign.", "notes": ["At the charge 0: Another spin lay close in the search, so the spin is uncertain.", "By the search it can also take the charge -4, +1 and +2, at which it wasn't strained.", "All the methods share a supercell and k-point that needn't have the host's symmetry. Where an unpaired electron has nearly equal orbitals to choose from, that can pick one or turn the dipole."], "host_crystal": {"space_group": "Ia-3", "a_b_c_Å": {"HSE06": [9.825, 9.825, 9.825], "DD-r²SCAN": [9.799, 9.799, 9.799], "r²SCAN": [9.834, 9.834, 9.834]}, "volume_per_atom_Å3": {"HSE06": 11.85, "DD-r²SCAN": 11.76, "r²SCAN": 11.89}, "bulk_modulus_GPa": {"HSE06": 182, "DD-r²SCAN": 192, "r²SCAN": 182}, "elastic_constants_in_HSE06_GPa": {"C11": 292, "C12": 128, "C44": 95}, "band_gap_eV": {"HSE06": 5.71, "DD-r²SCAN": 6.73, "r²SCAN": 4.44}, "gap_under_pressure_meV_per_GPa": {"HSE06": 8.1, "DD-r²SCAN": 8.1, "r²SCAN": 8.3}, "dipole_to_add_per_unit_charge_for_the_conduction_band_in_HSE06_eV": [1.5, 1.5, 1.5, 0.0, 0.0, 0.0]}, "states": [{"charge": 0, "net_spin_μB": 0, "structure_in_HSE06": {"point_group_within_0.1_Å": "1", "in_words": "One Mg has 5 O at 1.95 to 2.13 Å, and lies 0.21 Å from a site of Sc, which in the perfect crystal has 6 neighbours at a mean 2.12 Å. A site of Sc, which in the perfect crystal has 6 neighbours at a mean 2.12 Å, is empty, with 2 O at 1.83 to 1.87 Å and 4 O at 2.29 to 2.38 Å from its middle. The host's other largest moves are O by 0.83 Å and O by 0.78 Å. The largest moments, in μB, are -0.84 on O, 0.46 on O and 0.45 on O.", "nearest_atoms_Å": ["Mg -1.11 -0.17 -1.31", "O 0.71 -1.55 0.84", "O 1.57 -1.57 1.81", "O -2.54 0.90 -2.12", "O -2.36 -1.29 -0.17", "O -0.24 -1.72 -2.34", "O 0.16 0.99 -2.56", "O -0.46 1.31 0.08", "O 2.63 1.33 2.58", "O 2.50 1.01 -0.40", "O -0.31 1.03 3.02"]}, "Bader_charges_and_volumes_in_HSE06": "Mg +1.75 e and 5.1 Å³; the perfect host's O -1.43 e and 14.1 Å³; the perfect host's Sc +2.14 e and 8.4 Å³", "elastic_dipole_eV": {"HSE06": [1.3, 5.2, 2.1, 0.6, -6.5, 0.7], "DD-r²SCAN": [0.6, 4.5, 1.3, 0.7, -6.8, 0.6], "r²SCAN": [0.0, 3.9, 0.9, 0.3, -6.3, 0.6]}, "relaxation_volume_Å3": {"HSE06": 2.5, "DD-r²SCAN": 1.8, "r²SCAN": 1.4}, "slopes_of_the_formation_energy": {"meV_per_%_of_biaxial_strain": {"(0 0 1)": {"HSE06": -47, "DD-r²SCAN": -40, "r²SCAN": -30}, "(0 1 0)": {"HSE06": 12, "DD-r²SCAN": 21, "r²SCAN": 26}, "(1 0 0)": {"HSE06": -61, "DD-r²SCAN": -52, "r²SCAN": -49}}, "meV_per_%_of_strain_under_uniaxial_stress": {"[1 1 0]": {"HSE06": -27, "DD-r²SCAN": -23, "r²SCAN": -19}, "[1 -1 0]": {"HSE06": -9, "DD-r²SCAN": -8, "r²SCAN": -3}, "[1 0 -1]": {"HSE06": -76, "DD-r²SCAN": -76, "r²SCAN": -68}, "[1 0 1]": {"HSE06": 85, "DD-r²SCAN": 92, "r²SCAN": 88}, "[0 1 -1]": {"HSE06": -15, "DD-r²SCAN": -12, "r²SCAN": -15}, "[0 1 1]": {"HSE06": -31, "DD-r²SCAN": -28, "r²SCAN": -22}}}}, {"charge": -1, "net_spin_μB": 1, "structure_in_HSE06": {"point_group_within_0.04_Å": "1", "in_words": "One Mg has 5 O at 2.03 to 2.12 Å, and lies 0.16 Å from a site of Sc, which in the perfect crystal has 6 neighbours at a mean 2.12 Å. A site of Sc, which in the perfect crystal has 6 neighbours at a mean 2.12 Å, is empty, with 2 O at 1.84 to 1.87 Å and 4 O at 2.29 to 2.41 Å from its middle. The host's other largest moves are O by 0.82 Å, O by 0.79 Å, O by 0.31 Å and O by 0.30 Å. The largest moments, in μB, are 0.49 on O and 0.43 on O.", "nearest_atoms_Å": ["Mg -1.45 1.27 0.04", "O -0.28 -0.82 -0.48", "O -0.30 -1.79 0.38", "O -2.69 2.61 0.94", "O 0.00 2.13 1.27", "O -0.40 2.37 -1.41", "O -2.38 -0.08 1.39", "O -2.66 0.22 -1.34", "O 2.61 -0.01 -1.56", "O 2.62 -2.54 1.48", "O 2.33 0.46 1.38", "O 2.32 -3.02 -1.47"]}, "Bader_charges_and_volumes_in_HSE06": "Mg +1.75 e and 5.0 Å³", "elastic_dipole_eV": {"HSE06": [6.1, 0.5, 2.1, 6.2, 0.3, -0.7], "DD-r²SCAN": [5.4, -0.4, 1.4, 6.6, 0.3, -0.8], "r²SCAN": [5.0, -0.5, 1.2, 6.5, 0.3, -0.7]}, "relaxation_volume_Å3": {"HSE06": 2.5, "DD-r²SCAN": 1.8, "r²SCAN": 1.7}, "relaxation_volume_with_the_Fermi_level_at_the_conduction_band_Å3": {"HSE06": 1.2, "DD-r²SCAN": 0.5, "r²SCAN": 0.3}, "slopes_of_the_formation_energy": {"meV_per_%_of_biaxial_strain": {"(0 0 1)": {"HSE06": -47, "DD-r²SCAN": -38, "r²SCAN": -34}, "(0 1 0)": {"HSE06": -78, "DD-r²SCAN": -71, "r²SCAN": -67}, "(1 0 0)": {"HSE06": 28, "DD-r²SCAN": 38, "r²SCAN": 38}}, "meV_per_%_of_strain_under_uniaxial_stress": {"[1 1 0]": {"HSE06": -10, "DD-r²SCAN": -5, "r²SCAN": -4}, "[1 -1 0], [1 0 -1]": {"HSE06": -26, "DD-r²SCAN": -24, "r²SCAN": -22}, "[1 0 1]": {"HSE06": -34, "DD-r²SCAN": -31, "r²SCAN": -30}, "[0 1 -1]": {"HSE06": 88, "DD-r²SCAN": 97, "r²SCAN": 95}, "[0 1 1]": {"HSE06": -67, "DD-r²SCAN": -67, "r²SCAN": -66}}}}], "levels": [{"transition": "(0/-1)", "notes": ["These charges' lowest forms are different centres, on unlike sites, along unlike axes or with their parts exchanged. So this level and its shifts hold only if the defect can move from one to the other."], "above_the_valence_band_eV": {"HSE06": 1.39, "DD-r²SCAN": 2.02, "r²SCAN": 0.65}, "growth_of_its_distance_from_the_valence_band_meV_per_GPa": {"HSE06": 0, "DD-r²SCAN": 0, "r²SCAN": 2}, "growth_of_its_distance_from_the_conduction_band_meV_per_GPa": {"HSE06": 8, "DD-r²SCAN": 8, "r²SCAN": 7}}], "agreement_of_the_methods": "Each of the defect's volumes and slopes has 3 methods. Of the 21 that aren't close to zero, they agree on every sign, and their range is a median 27% of the largest size.", "series_in_HSE06": {"hydrostatic_pressure": {"volume_change_%": [-1.5, 0.0, 1.5], "pressure_GPa": [2.83, 0.0, -2.64], "band_gap_eV": [5.734, 5.712, 5.69], "charge_0": {"change_in_formation_energy_meV": [31, 0, -54], "mean_distance_from_Mg_to_its_5_nearest_O_Å": [2.046, 2.06, 2.075], "mean_distance_from_an_empty_site_of_Sc_to_its_neighbours_Å": [2.144, 2.172, 2.199]}, "charge_-1": {"change_in_formation_energy_meV": [32, 0, -53], "mean_distance_from_Mg_to_its_5_nearest_O_Å": [2.078, 2.093, 2.108], "mean_distance_from_an_empty_site_of_Sc_to_its_neighbours_Å": [2.161, 2.187, 2.212]}, "(0/-1)_between_different_centres_above_the_valence_band_eV": [1.393, 1.392, 1.394]}, "biaxial_strain_on_(0 0 1)_unless_another_is_named": {"strain_%": [-2.0, -1.0, 0.0, 1.0, 2.0], "stress_GPa": [-6.55, -3.17, 0.0, 2.97, 5.76], "volume_change_per_unit_strain": 1.13, "band_gap_eV": [5.673, 5.697, 5.712, 5.649, 5.582], "rise_of_the_valence_top_beyond_its_mean_slope_meV": [67, 31, 0, 46, 92], "charge_0": {"plane": ["(0 1 0)", "(0 1 0)", null, "(1 0 0)", "(1 0 0)"], "change_in_formation_energy_meV": [-87, -27, 0, -84, -209], "mean_distance_from_Mg_to_its_5_nearest_O_Å": [2.041, 2.051, 2.06, 2.072, 2.085], "mean_distance_from_an_empty_site_of_Sc_to_its_neighbours_Å": [2.154, 2.164, 2.172, 2.2, 2.228]}, "charge_-1": {"plane": ["(1 0 0)", "(1 0 0)", null, "(0 1 0)", "(0 1 0)"], "change_in_formation_energy_meV": [-193, -76, 0, -143, -324], "mean_distance_from_Mg_to_its_5_nearest_O_Å": [2.071, 2.082, 2.093, 2.102, 2.113], "mean_distance_from_an_empty_site_of_Sc_to_its_neighbours_Å": [2.174, 2.181, 2.187, 2.214, 2.241]}, "(0/-1)_between_different_centres_above_the_valence_band_eV": [1.286, 1.343, 1.392, 1.333, 1.278]}, "uniaxial_stress_along_[1 1 0]_unless_another_is_named": {"strain_%": [-1.0, 0.0, 1.0], "stress_GPa": [-2.39, 0.0, 2.29], "volume_change_per_unit_strain": 0.43, "band_gap_eV": [5.704, 5.712, 5.688], "rise_of_the_valence_top_beyond_its_mean_slope_meV": [15, 0, 18], "charge_0": {"direction": ["[1 0 1]", null, "[1 0 -1]"], "change_in_formation_energy_meV": [-91, 0, -81], "mean_distance_from_Mg_to_its_5_nearest_O_Å": [2.059, 2.06, 2.067], "mean_distance_from_an_empty_site_of_Sc_to_its_neighbours_Å": [2.17, 2.172, 2.177]}, "charge_-1": {"direction": ["[0 1 -1]", null, "[0 1 1]"], "change_in_formation_energy_meV": [-110, 0, -89], "mean_distance_from_Mg_to_its_5_nearest_O_Å": [2.086, 2.093, 2.095], "mean_distance_from_an_empty_site_of_Sc_to_its_neighbours_Å": [2.185, 2.187, 2.189]}, "(0/-1)_between_different_centres_above_the_valence_band_eV": [1.373, 1.392, 1.384]}}, "run_times": ["HSE06 relaxation and search for lower states of the perfect supercell, in the DFT code (160 atoms): 33 s on one H200.", "HSE06 relaxation and search for lower states, in the DFT code, 2 runs (159 atoms): 41 to 49 s each on one H100.", "HSE06 relaxations and searches for lower states under strain of the perfect supercell, in the DFT code, 7 runs (160 atoms): 60 to 114 s each on one H200.", "HSE06 relaxations and searches for lower states under strain, in the DFT code, 2 runs (159 atoms): 254 to 256 s each on one H100.", "DD-r²SCAN relaxation and search for lower states of the perfect supercell, in the DFT code (160 atoms): 51 s on one H200.", "DD-r²SCAN relaxation and search for lower states, in the DFT code, 2 runs (159 atoms): 51 to 72 s each on one H100.", "r²SCAN relaxation and search for lower states of the perfect supercell, in the DFT code (160 atoms): 311 s on 8 vCPUs (AMD EPYC).", "r²SCAN relaxation and search for lower states, in the DFT code, 2 runs (159 atoms): 485 to 589 s each on 8 vCPUs (AMD EPYC 9755)."]}